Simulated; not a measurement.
{"material": "Fm-3m TiC(100) on Fm-3m K₂PdCl₆(100)", "family": "metals on semiconductors and insulators", "design": {"substrate": "K2PdCl6", "film": "TiC", "fit": 1}, "method": "One abrupt interface between two stoichiometric slabs in vacuum, at 0 K, with the film strained to the substrate. Indices are on the axes of each space group's standard setting. Each crystal was relaxed beforehand in r²SCAN+rVV10 in VASP. The learned potential PET-MAD ranked its faces and endings, and with D3 chose the arrangement, and but for magnetic metals and some other magnets set the film's thinning and inner displacements and each slab's far face, which DFT holds as they are. r²SCAN+rVV10 in our DFT code (PAW, 480 eV, dipole correction) relaxed up to 6 Å on each side of the interface, and the same atoms of each slab alone, for up to three pairs of endings. The values are those of the pair with the highest work of separation less the cost of its two cuts, which is the potential's less what the bare slabs gain in DFT. Band edges are those of the unstrained bulk crystals in HSE06, plus any spin–orbit shift from r²SCAN in VASP, lined up by the atoms' potentials in each slab's middle, and followed to the interface along any field there.", "check_against_measurements": {"summary": "The barriers were compared with published measurements on 249 pairs, whatever face was measured and with a pair's two barriers related by its measured gap, and were 0.45 eV off for electrons and 0.53 for holes (root mean square), with the largest misses on wide gaps. Their differences between two substrates under one metal beat predicting none, though for electrons only narrowly without the gaps of over 5 eV, but those between two metals on one substrate didn't: they were 0.44 eV off against 0.38, though 70% of those measured at 0.2 eV or more had the right sign. The works were compared with those of 62 pairs, mostly from liquid drops on ceramics or glass and then raised by 28% (the median by which the solid metals' calculated surface energies exceed their liquids' measured surface tensions), and were 0.76 J/m² too high on average, most of all on nitrides, SiC and diamond, and their differences were worse than predicting none (1.04 against 0.54 J/m²). The dipole is unchecked. Where two metals' barriers were calculated to differ by 0.65 eV or more, the measured difference was typically a third of that, so a ranking of metals is the calculation's, and may not hold in real contacts. The 25 electron barriers that were calculated at 0.6 eV or less, with 1.5 eV or more for holes, were 0.5 eV too low on average. About a fifth of the library was added after this comparison: most of its magnets, ordered alloys and semimetals, every crystal of over 24 atoms, and those with Pr, Nd or a noble gas. Eleven electron barriers with those metals, seven of them Cr's, were then 0.77 eV off, or 0.43 without Cr on BN, which was 2.2 eV too low. Three more were stopped unfinished.", "properties": {"electron barrier": {"bar": "missed, with an error in a change of substrate of 0.63 eV, against a bar of 0.40 and 1.31 for predicting no change", "least_change_taken_as_resolved": "0.65 eV"}, "hole barrier": {"bar": "missed, with an error in a change of substrate of 0.80 eV, against a bar of 0.40 and 1.71 for predicting no change", "least_change_taken_as_resolved": "0.8 eV"}}, "failed": {"a barrier's change between two metals on one substrate": "an error of 0.44 eV, against a bar of 0.40 and 0.38 for predicting no change", "work of separation": "an error in a change of 1.04 J/m², against a bar of 0.45 and 0.54 for predicting no change"}}, "warnings": ["Nothing tests how far the two crystals would react in time, or whether this interface could be grown. Other faces, endings or oxygen contents can give very different values."], "caution": "Some of these results are doubtful; see the notes after them.", "substrate": {"formula": "K2PdCl6", "space_group": "Fm-3m", "lattice_lengths_A": [9.62, 9.62, 9.62], "face": "(100)", "cells_in_the_ending": 1, "outer_planes_before_relaxing": "KCl, PdCl₄ at 2.4 Å (the cut goes through a plane of K₂Cl₂, and leaves it partly filled, with KCl)", "on_the_relaxed_bare_face": "each element's outermost atom lies at a depth of 0.0 Å for Cl, 0.4 Å for K and 2.3 Å for Pd", "hse06_gap_eV": 2.14, "r2scan_rvv10_gap_without_spin_orbit_coupling_eV": 1.23, "spin_orbit_coupling_included": true, "bare_ionisation_energy_eV": 6.73, "bare_electron_affinity_eV": 4.59}, "film": {"formula": "TiC", "space_group": "Fm-3m", "lattice_lengths_A": [4.326, 4.326, 4.326], "face": "(100)", "cells_in_the_ending": 1, "outer_planes_before_relaxing": "TiC, TiC at 2.2 Å", "on_the_relaxed_bare_face": "each element's outermost atom lies at a depth of 0.0 Å for C and 0.1 Å for Ti", "note": "The lattice lengths are the unstrained crystal's, and the bare levels the strained film's.", "bare_work_function_eV": 4.63}, "fit": "5 cells of TiC(100) on 1 of K₂PdCl₆(100), with [031] along [011], in 46.3 Å² and 105 atoms; the film is strained by −0.5% and −0.5% in the plane and +0.4% along its normal", "values": {"electron_barrier_eV": 0.29, "hole_barrier_eV": 1.85, "work_of_separation_J_per_m2": 0.29, "shortest_distance_across_A": 2.66, "interface_dipole_eV": -0.25}, "standard_errors": {"electron_barrier_eV": 0.2, "hole_barrier_eV": 0.2, "interface_dipole_eV": 0.2}, "definitions": {"electron_barrier_eV": "The substrate's conduction edge less the Fermi level.", "hole_barrier_eV": "The Fermi level less the substrate's valence edge.", "work_of_separation_J_per_m2": "The energy to part the interface into two relaxed slabs, with the film still strained.", "shortest_distance_across_A": "The shortest distance between an atom of the substrate and one of the film.", "interface_dipole_eV": "How far joining raises the film's levels against the substrate's, from where a common vacuum level puts them.", "standard_errors": "Rough allowances for tied endings, a field in a slab, charge in r²SCAN's bands or a semimetal's gap on the k-mesh. They aren't statistical, and leave out the method's own error."}, "search": ["the learned potential PET-MAD, with D3's dispersion, relaxed 32 placings, and has a work of separation of 0.31 J/m² for this one", "K₂PdCl₆ ends, before relaxing and in one cell of its face, in KCl, PdCl₄ at 2.4 Å (the cut goes through a plane of K₂Cl₂, and leaves it partly filled, with KCl)", "TiC ends, before relaxing and in one cell of its face, in TiC, TiC at 2.2 Å"], "other_endings": [], "bonding": "shortest distance across 2.66 Å (Ti–Cl, the film's atom first); contacts within 1.17 times their covalent radii and 0.7 Å of both atoms' shortest: Ti–Cl 2.2 per nm² at 2.66 Å, Ti–K 4.3 per nm² at 3.53–3.75 Å", "structure": {"cell_A": [[6.802, 0.0, 0.0], [0.0, 6.802, 0.0], [0.0, 0.0, 51.2]], "symbols": "K Cl Pd Cl Cl Cl Cl Cl K K Cl Pd Cl Cl Cl Cl Cl K K Cl Pd Cl Cl Cl Cl Cl K K Cl Pd Cl Cl Cl Cl Cl K K Cl Pd Cl Cl Cl Cl Cl K Ti C Ti C Ti C Ti C Ti C Ti C Ti C Ti C Ti C Ti C Ti C Ti C Ti C Ti C Ti C Ti C Ti C Ti C Ti C Ti C Ti C Ti C Ti C Ti C Ti C Ti C Ti C Ti C Ti C Ti C", "substrate_atoms": 45, "positions_from_the_learned_potential_A": [[6.74, 3.4, 7.28], [6.78, 6.8, 6.84], [0.0, 6.8, 9.18], [5.15, 1.62, 9.23], [1.65, 5.16, 9.2], [5.16, 5.16, 9.24], [1.64, 1.64, 9.19], [0.02, 6.8, 11.5], [3.41, 6.8, 11.62], [0.0, 3.4, 11.7], [3.39, 3.4, 11.75], [3.4, 3.4, 14.07], [1.76, 5.04, 14.07], [5.04, 1.76, 14.07], [1.76, 1.76, 14.07], [5.04, 5.04, 14.07], [3.4, 3.4, 16.39], [-0.0, 3.4, 16.48], [3.4, -0.0, 16.48], [0.0, 0.0, 16.56], [0.0, 0.0, 18.88], [5.16, 1.64, 18.88], [1.64, 5.16, 18.88], [5.16, 5.16, 18.88], [1.64, 1.64, 18.88], [0.0, 0.0, 21.2], [3.4, -0.0, 21.29], [-0.0, 3.4, 21.29], [3.4, 3.4, 21.37], [3.4, 3.4, 23.69], [1.76, 5.04, 23.69], [5.04, 1.76, 23.69], [1.76, 1.76, 23.69], [5.04, 5.04, 23.69], [3.36, 3.39, 26.02], [0.05, 3.43, 26.01], [3.49, 0.02, 26.09], [0.28, 0.08, 26.27], [0.03, 0.0, 28.56], [5.2, 1.66, 28.37], [1.65, 5.14, 28.65], [5.18, 5.19, 28.28], [1.71, 1.59, 28.82], [6.34, 6.72, 30.95], [6.62, 3.44, 30.32], [6.14, 4.77, 44.26], [0.02, 0.01, 44.36], [0.02, 0.01, 42.16], [6.14, 4.77, 42.18], [6.14, 4.78, 40.01], [0.02, 0.01, 40.02], [0.02, 0.01, 37.85], [6.15, 4.78, 37.85], [6.15, 4.79, 35.69], [0.02, 0.01, 35.66], [0.03, 0.02, 33.45], [6.14, 4.75, 33.52], [0.7, 2.05, 44.26], [1.38, 4.09, 44.36], [1.38, 4.1, 42.16], [0.7, 2.05, 42.18], [0.7, 2.05, 40.01], [1.38, 4.09, 40.02], [1.38, 4.1, 37.85], [0.7, 2.05, 37.85], [0.7, 2.04, 35.69], [1.38, 4.1, 35.69], [1.38, 4.09, 33.63], [0.7, 2.07, 33.51], [3.42, 3.41, 44.26], [4.1, 5.46, 44.36], [4.1, 5.46, 42.16], [3.42, 3.41, 42.18], [3.42, 3.42, 40.01], [4.11, 5.45, 40.02], [4.1, 5.46, 37.85], [3.42, 3.41, 37.85], [3.42, 3.42, 35.71], [4.1, 5.45, 35.68], [4.1, 5.46, 33.6], [3.42, 3.42, 33.52], [4.78, 0.69, 44.26], [5.46, 2.73, 44.36], [5.46, 2.73, 42.16], [4.78, 0.69, 42.18], [4.78, 0.69, 40.01], [5.47, 2.73, 40.02], [5.47, 2.73, 37.85], [4.79, 0.69, 37.85], [4.8, 0.68, 35.69], [5.46, 2.73, 35.7], [5.46, 2.73, 33.64], [4.76, 0.7, 33.54], [2.06, 6.13, 44.26], [2.74, 1.37, 44.36], [2.74, 1.37, 42.16], [2.06, 6.13, 42.18], [2.06, 6.14, 40.01], [2.74, 1.37, 40.02], [2.74, 1.37, 37.85], [2.06, 6.14, 37.85], [2.05, 6.15, 35.69], [2.74, 1.37, 35.69], [2.75, 1.38, 33.61], [2.07, 6.14, 33.51]], "relaxed_positions_A": [[6.74, 3.4, 7.28], [6.78, 6.8, 6.84], [0.0, 6.8, 9.18], [5.15, 1.62, 9.23], [1.65, 5.16, 9.2], [5.16, 5.16, 9.24], [1.64, 1.64, 9.19], [0.02, 6.8, 11.5], [3.41, 6.8, 11.62], [0.0, 3.4, 11.7], [3.39, 3.4, 11.75], [3.4, 3.4, 14.07], [1.76, 5.04, 14.07], [5.04, 1.76, 14.07], [1.76, 1.76, 14.07], [5.04, 5.04, 14.07], [3.4, 3.4, 16.39], [0.0, 3.4, 16.48], [3.4, 0.0, 16.48], [0.0, 0.0, 16.56], [0.0, 0.0, 18.88], [5.16, 1.64, 18.88], [1.64, 5.16, 18.88], [5.16, 5.16, 18.88], [1.64, 1.64, 18.88], [0.0, 0.0, 21.2], [3.4, 0.0, 21.29], [0.0, 3.4, 21.29], [3.4, 3.4, 21.37], [3.4, 3.4, 23.69], [1.76, 5.04, 23.69], [5.04, 1.76, 23.69], [1.76, 1.76, 23.69], [5.04, 5.04, 23.69], [3.35, 3.4, 26.02], [0.06, 3.42, 26.03], [3.5, 0.02, 26.06], [0.35, 0.04, 26.27], [0.01, 0.01, 28.58], [5.18, 1.65, 28.27], [1.65, 5.18, 28.83], [5.18, 5.18, 28.22], [1.66, 1.62, 28.89], [6.2, 6.78, 30.91], [6.48, 3.44, 30.33], [6.15, 4.77, 44.26], [0.03, 0.01, 44.36], [0.03, 0.01, 42.16], [6.15, 4.77, 42.18], [6.15, 4.77, 40.01], [0.03, 0.01, 40.02], [0.03, 0.01, 37.85], [6.15, 4.77, 37.84], [6.15, 4.78, 35.7], [0.03, 0.01, 35.66], [0.03, 0.01, 33.49], [6.15, 4.75, 33.49], [0.71, 2.05, 44.26], [1.39, 4.09, 44.36], [1.39, 4.09, 42.16], [0.71, 2.05, 42.18], [0.71, 2.05, 40.01], [1.39, 4.09, 40.02], [1.39, 4.09, 37.85], [0.71, 2.05, 37.84], [0.71, 2.04, 35.7], [1.39, 4.09, 35.68], [1.39, 4.09, 33.61], [0.71, 2.06, 33.48], [3.43, 3.41, 44.26], [4.11, 5.45, 44.36], [4.11, 5.45, 42.16], [3.43, 3.41, 42.18], [3.43, 3.41, 40.01], [4.11, 5.45, 40.02], [4.11, 5.45, 37.85], [3.43, 3.41, 37.84], [3.43, 3.41, 35.71], [4.11, 5.45, 35.67], [4.11, 5.45, 33.58], [3.43, 3.41, 33.49], [4.79, 0.69, 44.26], [5.47, 2.73, 44.36], [5.47, 2.73, 42.16], [4.79, 0.69, 42.18], [4.79, 0.69, 40.01], [5.47, 2.73, 40.02], [5.47, 2.73, 37.86], [4.79, 0.69, 37.84], [4.8, 0.68, 35.7], [5.47, 2.73, 35.68], [5.47, 2.73, 33.63], [4.77, 0.7, 33.52], [2.07, 6.13, 44.26], [2.75, 1.37, 44.36], [2.75, 1.37, 42.16], [2.07, 6.13, 42.18], [2.07, 6.13, 40.01], [2.75, 1.37, 40.02], [2.75, 1.37, 37.85], [2.07, 6.13, 37.84], [2.06, 6.14, 35.7], [2.74, 1.37, 35.67], [2.75, 1.37, 33.59], [2.07, 6.13, 33.48]], "largest_force_eV_per_A": 0.041}, "notes_on_the_results": {"known_limit": "Against measurements of liquid metals on crystals with a gap, this method's works of separation did worse than predicting no change. They are those of ideal, clean faces, and can be many times the measured ones, above all on diamond, SiC and nitrides. Our DFT code often warns that a k-mesh, which is shifted off Γ, lacks the crystal's symmetry. For 107 bulk crystals with that warning, the HSE06 gaps were within 0.1 eV of VASP's. Its effect on the slabs is untested. ", "warnings": ["K₂PdCl₆'s bare levels, and so the dipole, are those of its partly filled plane, and may be far from a real surface's. So may the line-up, where the crystals hardly bond.", "The Fermi level has reached r²SCAN's own conduction band, whose carriers hold it back, so the barriers are less sure. The edges are read just behind the relaxed atoms."]}, "run_times": ["structure search with the learned potential PET-MAD and D3 (105 atoms): 273 s on 16 vCPUs (AMD EPYC).", "r²SCAN+rVV10 potentials and edges of a bulk crystal in our DFT code (9 atoms): 6 s on 16 vCPUs (AMD EPYC).", "HSE06 band edges of a bulk crystal in our DFT code (9 atoms): 10 s on 16 vCPUs (AMD EPYC).", "r²SCAN+rVV10 relaxation of a slab in our DFT code, 3 runs (45 to 105 atoms): 35 to 392 s each on 16 vCPUs (AMD EPYC).", "r²SCAN+rVV10 single point of a slab in our DFT code, 3 runs (45 to 105 atoms): 67 to 248 s each on 16 vCPUs (AMD EPYC)."]}